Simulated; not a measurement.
{"formula": "P2TeS6", "space_group": "R3", "property": "orbital make-up of the electronic states", "method": {"name": "r²SCAN+rVV10, with Löwdin's projections of the states", "program": "our DFT code", "known_error": "In our tests on 61 crystals, our DFT code and VASP agreed within 0.05 eV on a centre and 1 point on a share nine times in ten, but another choice of orbitals often changes a share by 10 to 60% of itself, and typically moves a centre by 0.1 eV, or by 0.3 for an early metal's d and 0.7 for a metal's p."}, "notes": ["Our DFT code projects the states on free atoms' orbitals, made orthogonal by Löwdin's method, and our own script averages over energy, so counts and shares are approximate.", "A shell's centre is the mean energy of the middle 80% of its filled states, over all its element's atoms, and its marks are the means around their 10% and 90% points. Its count includes its share of the bonds, so a formally empty shell has one too.", "Energies are from the valence-band top, and states are counted down to −17 eV. A shell may have gaps between its marks, so its centre is a mean and needn't be a level. Weight in a distant band can pull a mark far out, and the centre too.", "The shares of the highest filled and the lowest empty state are means over any states that are degenerate with them. Those within 0.3 eV can differ, since a flatter band nearby can outweigh that state.", "The rest of the states lies in shells that aren't named, such as most elements' outer s, or in no orbital, as between the atoms.", "These states are calculated without spin–orbit coupling, which would split Te 5p.", "The remaining notes are on the crystal's structure and ground state.", "The gap in r²SCAN+rVV10 is typically 20 to 30% too narrow, by our tests.", "With spin–orbit coupling a gap in r²SCAN+rVV10 is usually too narrow, so it needn't be nearer the real one than the gap without."], "structure": {"cell": {"a": 6.141, "c": 19.541}, "sites": [["P", "3a", 0, 0, 0], ["P", "3a", 0, 0, 0.1136], ["Te", "3a", 0, 0, 0.3896], ["S", "9b", 0, 0.6828, 0.1427], ["S", "9b", -0.0084, 0.3126, 0.9712]], "relaxed_in": "r²SCAN+rVV10", "starting_structure": "a guess, made by putting other elements into another crystal's structure, and relaxing or resizing it with learned potentials"}, "values": {"filled_shells": {"P 3p": {"electrons_per_atom": 2.9, "centre_eV": null, "lower_mark_eV": null, "upper_mark_eV": -3.1}, "Te 5s": {"electrons_per_atom": 2.0, "centre_eV": -11.37, "lower_mark_eV": -14.6, "upper_mark_eV": -2.1}, "Te 5p": {"electrons_per_atom": 3.0, "centre_eV": null, "lower_mark_eV": null, "upper_mark_eV": -3.0}, "S 3p": {"electrons_per_atom": 4.5, "centre_eV": -2.77, "lower_mark_eV": -6.7, "upper_mark_eV": -0.7}}, "shares_within_0.3_eV_of_the_valence_band_top_percent": {"S 3p": 83, "Te 5s": 10, "P 3p": 1, "the rest": 5}, "shares_within_0.3_eV_of_the_conduction_band_bottom_percent": {"S 3p": 39, "Te 5p": 39, "P 3p": 11, "the rest": 11}, "shares_of_the_highest_filled_state_percent": {"S 3p": 82, "Te 5s": 9, "P 3p": 1, "the rest": 8}, "shares_of_the_lowest_empty_state_percent": {"S 3p": 38, "Te 5p": 36, "P 3p": 13, "the rest": 14}}, "ground_state": {"method": "r²SCAN+rVV10", "program": "our DFT code", "energy_above_hull_meV_per_atom": 0, "magnetic_order": "none"}, "notes_on_the_results": {"notes": ["Part of P 3p lies far down, among the s bands, which pull its lower mark down to −13.7 eV, and can pull its centre too, which comes out at −7.54 eV, so neither is given as a value.", "Part of Te 5p lies far down, among the s bands, which pull its lower mark down to −10.9 eV, and can pull its centre too, which comes out at −5.13 eV, so neither is given as a value."]}, "run_times": {"this_property": ["Our DFT code, r²SCAN+rVV10 single point with density of states (9 atoms, 5×5×5 k-mesh, 11×11×11 k-mesh for the density of states): 24 s on 16 vCPUs (AMD EPYC)."]}}